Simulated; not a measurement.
{"formula": "Ca6PtO8", "space_group": "Fm-3m", "property": "elastic stiffness", "method": {"name": "r²SCAN, from the stresses under strains of about 1% with the atoms relaxed, at 0 K", "program": "dft", "known_error": "In our tests of r²SCAN on semiconductors and insulators without moments, the bulk modulus was typically 6% from the measured one (167 crystals), and the shear modulus 4%, mostly too high (57)."}, "notes": ["The constants are the independent ones, in Voigt's notation.", "The first three moduli are a polycrystal's, as Hill's means of Reuss's and Voigt's bounds, and they give the sound speeds and the Debye temperature. The hydrostatic bulk modulus is a single crystal's, in the limit of zero pressure. The minimum conductivity is Cahill's estimate of what vibrations alone would carry in the same solid fully disordered, at high temperature, and isn't the crystal's.", "An elastically stable crystal can still have unstable vibrations.", "The values leave out spin–orbit coupling.", "The remaining notes are on the crystal's structure and ground state.", "In our tests on compounds of Rh, Ir, Pd, Pt or Au with oxygen or a halogen, the gap in r²SCAN was typically 30 to 50% narrower than HSE06's, which may itself be too wide.", "With spin–orbit coupling a gap in r²SCAN is usually too narrow, so it needn't be nearer the real one than the gap without."], "values": {"bulk_modulus_GPa": 113, "shear_modulus_GPa": 67.5, "young_modulus_GPa": 169, "poisson_ratio": 0.25, "elastically_stable": true, "elastic_constants_GPa": {"C11": 225, "C12": 57.5, "C44": 58.4}, "density_g_per_cm3": 4.44, "hydrostatic_bulk_modulus_GPa": 113, "bulk_modulus_bounds_GPa": [113, 113], "shear_modulus_bounds_GPa": [66.5, 68.6], "universal_anisotropy_index": 0.16, "bulk_over_shear_modulus": 1.68, "young_moduli_along_x_y_z_GPa": [202, 202, 202], "linear_compressibilities_along_x_y_z_per_TPa": [2.94, 2.94, 2.94], "longitudinal_sound_speed_km_per_s": 6.76, "transverse_sound_speed_km_per_s": 3.9, "mean_sound_speed_km_per_s": 4.33, "debye_temperature_K": 534, "minimum_lattice_thermal_conductivity_W_per_m_K": 1.4}, "structure": {"cell": {"a": 9.444}, "sites": [["Ca", "24d", 0, 0.25, 0.25], ["Pt", "4a", 0, 0, 0], ["O", "8c", 0.25, 0.25, 0.25], ["O", "24e", 0.2206, 0, 0]], "relaxed_in": "r²SCAN", "starting_structure": "a guess, made by putting other elements into another crystal's structure, and relaxing or resizing it with learned potentials"}, "ground_state": {"method": "r²SCAN", "program": "dft", "energy_above_hull_meV_per_atom": 0, "magnetic_order": "none"}, "run_times": {"this_property": ["r²SCAN relaxation in a fixed cell for the elastic constants, 2 runs (15 atoms, 5×5×5 k-mesh, 3 steps): 10 s each on 16 vCPUs (AMD EPYC).", "r²SCAN relaxation in a fixed cell for the elastic constants (15 atoms, 5×5×5 k-mesh, 1 step): 10 s on 4 vCPUs (AMD EPYC).", "Together these used 6.0 vCPU-minutes."]}}